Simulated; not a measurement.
{"formula": "SrGe2As2", "space_group": "P4_2mc", "property": "orbital make-up of the electronic states", "method": {"name": "r²SCAN+rVV10, with Löwdin's projections of the states", "program": "our DFT code", "known_error": "In our tests on 61 crystals, our DFT code and VASP agreed within 0.05 eV on a centre and 1 point on a share nine times in ten, but another choice of orbitals often changes a share by 10 to 60% of itself, and typically moves a centre by 0.1 eV, or by 0.3 for an early metal's d and 0.7 for a metal's p."}, "notes": ["Our DFT code projects the states on free atoms' orbitals, made orthogonal by Löwdin's method, and our own script averages over energy, so counts and shares are approximate.", "A shell's centre is the mean energy of the middle 80% of its filled states, over all its element's atoms, and its marks are the means around their 10% and 90% points. Its count includes its share of the bonds, so a formally empty shell has one too.", "Energies are from the valence-band top, and states are counted down to −17 eV. A shell may have gaps between its marks, so its centre is a mean and needn't be a level. Weight in a distant band can pull a mark far out, and the centre too.", "The shares of the highest filled and the lowest empty state are means over any states that are degenerate with them. Those within 0.3 eV can differ, since a flatter band nearby can outweigh that state.", "The rest of the states lies in shells that aren't named, such as most elements' outer s, or in no orbital, as between the atoms. Most metals' empty p shells aren't projected on, so their neighbours' counts and shares take in part of that weight.", "The empty d shell of Sr is projected on for the shares, and not for the counts.", "The d shell of Sr is wide enough to take in part of the neighbours' states, so its weight in the filled states can be too high."], "caution": "The crystal's structure or ground state is in some doubt; see the notes after the results.", "values": {"filled_shells": {"Ge 4s": {"electrons_per_atom": 1.3, "centre_eV": -9.64, "lower_mark_eV": -13.2, "upper_mark_eV": -5.0}, "Ge 4p": {"electrons_per_atom": 2.6, "centre_eV": null, "lower_mark_eV": null, "upper_mark_eV": -1.8}, "As 4s": {"electrons_per_atom": 1.7, "centre_eV": -10.9, "lower_mark_eV": -13.0, "upper_mark_eV": -5.7}, "As 4p": {"electrons_per_atom": 4.0, "centre_eV": -2.95, "lower_mark_eV": -6.5, "upper_mark_eV": -1.2}}, "shares_within_0.3_eV_of_the_valence_band_top_percent": {"As 4p": 92, "Sr 4d": 5, "As 4s": 1, "Ge 4p": 1, "the rest": 1}, "shares_within_0.3_eV_of_the_conduction_band_bottom_percent": {"Ge 4s": 24, "Sr 4d": 24, "Ge 4p": 21, "As 4p": 19, "As 4s": 3, "the rest": 9}, "shares_of_the_highest_filled_state_percent": {"As 4p": 98, "Sr 4d": 1, "the rest": 1}, "shares_of_the_lowest_empty_state_percent": {"Sr 4d": 29, "Ge 4s": 26, "Ge 4p": 20, "As 4p": 16, "As 4s": 2, "the rest": 7}}, "structure": {"cell": {"a": 7.699, "c": 8.442}, "sites": [["Sr", "2a", 0, 0, 0], ["Sr", "2c", 0, 0.5, 0.0228], ["Ge", "4e", 0.1624, 0.5, 0.6095], ["Ge", "4e", 0.3331, 0.5, 0.365], ["As", "8f", 0.2264, 0.239, 0.7567]], "relaxed_in": "r²SCAN+rVV10", "starting_structure": "a guess, made by putting other elements into another crystal's structure, and relaxing or resizing it with learned potentials"}, "ground_state": {"method": "r²SCAN+rVV10", "program": "our DFT code", "energy_above_hull_meV_per_atom": 28, "magnetic_order": "none"}, "notes_on_the_results": {"notes": ["Part of Ge 4p lies far down, among the s bands, which pull its lower mark down to −11.1 eV, and can pull its centre too, which comes out at −4.66 eV, so neither is given as a value.", "The remaining notes are on the crystal's structure and ground state.", "In r²SCAN+rVV10, a gap as narrow as this crystal's is often half the real one, or less."]}, "run_times": {"this_property": ["Our DFT code, r²SCAN+rVV10 single point with density of states, 2 runs (20 atoms, 4×4×4 k-mesh, 448-point k-mesh for the density of states): 89 s to 2.0 min each on 16 vCPUs (AMD EPYC).", "Of these, the runs added for the analysis of the shells (methods run: r²SCAN+rVV10) used 31 vCPU-minutes.", "Of these, the runs added for the analysis of the band edges (methods run: r²SCAN+rVV10) used 24 vCPU-minutes.", "A calculation may also rest on runs that weren't added for it."]}}